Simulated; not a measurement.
{"formula": "Li2Ba2US5", "space_group": "C2/m", "property": "Bader charges", "method": {"name": "r²SCAN, with Bader's analysis of the density", "program": "our DFT code", "known_error": "In our tests on over 100 crystals, our DFT code's and VASP's mean charges of an element differed by 0.01 e in the median, and by about 0.3 e at most, in perchlorates, where our DFT code's match a calculation with all the electrons."}, "notes": ["Sites are numbered by element in the order of the structure's list, and are given only where an element's atoms differ by 0.05 e or more.", "A Bader charge is not an oxidation state: in a salt it's usually smaller, and in an alloy it also counts how the atoms share the space.", "Our own script averages the atoms' charges, and gives any maximum of the density on a bond between two like atoms of a non-metal or metalloid to those atoms.", "The values leave out spin–orbit coupling.", "The remaining notes are on the crystal's structure and ground state.", "A partly filled 5f shell has several states in r²SCAN, and a calculation can end in one that is up to 0.1 eV per atom above the lowest, with another gap and another ranking of the magnetic orders.", "The ground state's moments on uranium are the spins alone, without the orbital moments that spin–orbit coupling brings. The real moments on uranium, and their order, may be quite different, or they may vanish.", "r²SCAN puts the filled 5f levels of uranium too high and the empty ones too low, so the real gap may be much wider than r²SCAN's.", "With spin–orbit coupling a gap in r²SCAN is usually too narrow, so it needn't be nearer the real one than the gap without.", "r²SCAN can choose the wrong magnetic order, or give one to a crystal that really has none."], "caution": "The crystal's structure or ground state is in some doubt; see the notes after the results.", "values": {"mean_charges_e": {"Li": 0.88, "Ba": 1.5, "U": 2.1, "S": -1.37}, "charges_of_unlike_sites_e": {"S1": -1.51, "S2": -1.35, "S3": -1.32}, "mean_basin_volumes_Å3": {"Li": 3.6, "Ba": 26.9, "U": 19.9, "S": 33.1}}, "structure": {"cell": {"a": 13.725, "b": 4.187, "c": 9.732, "beta": 118.3}, "sites": [["Li", "4i", 0.4287, 0, 0.6754], ["Ba", "4i", 0.1712, 0, 0.7167], ["U", "2a", 0, 0, 0], ["S", "2d", 0, 0.5, 0.5], ["S", "4i", 0.1543, 0, 0.2969], ["S", "4i", 0.395, 0, 0.0651]], "relaxed_in": "r²SCAN", "starting_structure": "a guess, made by putting other elements into another crystal's structure, and relaxing or resizing it with learned potentials"}, "ground_state": {"method": "r²SCAN", "program": "our DFT code", "energy_above_hull_meV_per_atom": 0, "magnetic_order": "antiferromagnetic", "kind_of_order_is_decided_in_this_method": false}, "notes_on_the_results": {"notes": ["The remaining notes are on the crystal's structure and ground state.", "The magnetic order is undecided, since the lowest states are too close to rank with confidence."]}, "run_times": {"this_property": ["Our DFT code, r²SCAN single point with Bader charges (20 atoms, 96 k-points, spin-polarised): 2.0 min on 16 vCPUs (Intel Xeon)."]}}